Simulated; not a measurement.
{"property": "wetting of a surface by a metal: the energies of its first pseudomorphic layers", "metal": "Au", "substrate": "Ta(100)", "series": ["Whole layers on Ta(100), by the metal", "Whole layers of Au, by the substrate"], "slab": "The slab was cut from the bulk crystal, and its lowest 2 atoms are held. Its cell has 10 atoms.", "method": "Plane-wave PAW DFT, with a dipole correction, a 15×15 k-mesh and 0.15 eV of Gaussian smearing, from which the energies are extrapolated to none. r²SCAN+rVV10 (cutoff 450 eV) chose the structures. PBEsol (420 eV), rev-vdW-DF2 (420 eV) and RPBE (420 eV) relaxed those again wherever they give a value, with no wider search. Each of these has its own lattice constant. In the DFT code each final energy had a search for lower electronic states with collinear spins, which doesn't try every magnetic order. There is no spin–orbit, zero-point or thermal term, and no vibrations were calculated. The free atom is in each method's lowest state, which needn't be the real atom's.", "search": "Each layer has one atom in the face's smallest cell. It was relaxed from each deep hollow of the best stack so far. Each method then relaxed the best again from a shifted start with no symmetry, while the other places may be saddles. The buried layer began as the first, with its atom and the substrate's top one swapped. The face's smallest cell allows nothing with a longer period, such as a slightly denser or looser layer, a dislocation, a ripple, or an alloy or antiferromagnetic order within a layer, any of which could lie lower. The clean face is unreconstructed too, which favours wetting where the real one reconstructs.", "definitions": "A layer's energy is the best stack's with it less the best without it, for each atom, over the unstrained bulk metal. If the first is negative, a whole layer is lower than large islands on this bare surface, so the metal wets it in equilibrium. If it's positive, this pseudomorphic layer alone doesn't wet.", "known_errors": "This method missed our own mark against measurements. In r²SCAN+rVV10 the first layer's sign gave the observed growth in 29 of 35 pairs, and wrongly said 'wets' in 1 and 'does not wet' in 5, while guessing that metals alone are wetted gets 29. Most of the latter misses are cobalt's. Real growth needn't be in equilibrium, and no nitride or carbide was among those pairs. On twelve of their own faces, metals' layers, which should be zero, were within 0.04 eV of it (about 1% of their cohesive energies). The smallest cell can hold a layer that isn't stable. Growing a stack layer by layer can miss a lower one. ", "layers'_energies_over_the_bulk_metal_eV": {"layer 1": {"r²SCAN+rVV10": -1.08, "PBEsol": -1.11, "rev-vdW-DF2": -1.12, "RPBE": -1.16}, "layer 2": {"r²SCAN+rVV10": -0.26, "PBEsol": -0.23, "rev-vdW-DF2": -0.21, "RPBE": -0.24}, "layer 3": {"r²SCAN+rVV10": 0.08, "PBEsol": 0.08, "rev-vdW-DF2": 0.07, "RPBE": 0.07}}, "agreement_on_the_sign": {"layer 1": "all 4 methods agree", "layer 2": "all 4 methods agree", "layer 3": "all 4 methods agree"}, "first_layer's_change_of_the_surface_energy_J_per_m2": {"r²SCAN+rVV10": -1.6, "PBEsol": -1.65, "rev-vdW-DF2": -1.64, "RPBE": -1.67}, "first_layer's_binding_against_free_atoms_eV": {"r²SCAN+rVV10": 4.9, "PBEsol": 4.84, "rev-vdW-DF2": 4.49, "RPBE": 3.62}, "first_layer_buried_under_the_substrate's_top_layer_over_lying_on_it_eV": {"r²SCAN+rVV10": 1.87, "PBEsol": 1.82, "rev-vdW-DF2": 1.86, "RPBE": 1.98}, "free_atom's_unpaired_electrons": {"r²SCAN+rVV10": 1.0, "PBEsol": 1.0, "rev-vdW-DF2": 1.0, "RPBE": 1.0}, "bulk_metal_cohesive_energy_eV": {"r²SCAN+rVV10": 3.82, "PBEsol": 3.73, "rev-vdW-DF2": 3.37, "RPBE": 2.46}, "in_r²SCAN+rVV10": {"surface_cell_ang": [[3.294, 0.0], [0.0, 3.294]], "bulk_metal": "fcc, with a = 4.101 Å", "principal_strains_of_the_layers_percent": {"against its own fcc (100)": [13.6, 13.6], "against bcc (100) at the same volume per atom": [1.2, 1.2]}, "clean_slab": {"work_function_eV": 3.91}, "with 1 layer": {"neighbours_beneath_from_the_first_layer_up": ["4 Ta at 2.81 Å and 1 Ta at 3.16 Å, and straight above Ta at a depth of 3.16 Å"], "bader_charges_from_the_first_layer_up_e": [-0.76], "Hirshfeld_moments_from_the_first_layer_up_muB": [0.0], "top_layer's_d_band_centre_within_-10_to_8_eV_of_the_Fermi_level_eV": -4.44, "work_function_eV": 4.98, "atoms_ang": ["Ta 0.000 0.000 2.000", "Ta 1.647 1.647 3.647", "Ta 0.000 0.000 5.258", "Ta 1.647 1.647 6.946", "Ta 0.000 0.000 8.588", "Ta 1.647 1.647 10.228", "Ta 0.000 0.000 11.879", "Ta 1.647 1.647 13.566", "Ta 0.000 0.000 15.180", "Ta 1.647 1.647 16.760", "Au 3.294 3.294 18.339"]}, "with 2 layers": {"neighbours_beneath_from_the_first_layer_up": ["4 Ta at 2.81 Å and 1 Ta at 3.13 Å, and straight above Ta at a depth of 3.13 Å", "4 Au at 2.79 Å and 1 Ta at 3.09 Å, and straight above Ta at a depth of 3.09 Å"], "bader_charges_from_the_first_layer_up_e": [-0.64, -0.18], "Hirshfeld_moments_from_the_first_layer_up_muB": [0.0, 0.0], "top_layer's_d_band_centre_within_-10_to_8_eV_of_the_Fermi_level_eV": -3.89, "work_function_eV": 4.33, "atoms_ang": ["Ta 0.000 0.000 2.000", "Ta 1.647 1.647 3.647", "Ta 0.000 0.000 5.257", "Ta 1.647 1.647 6.945", "Ta 0.000 0.000 8.590", "Ta 1.647 1.647 10.229", "Ta 0.000 0.000 11.875", "Ta 1.647 1.647 13.569", "Ta 0.000 0.000 15.184", "Ta 1.647 1.647 16.750", "Au 3.294 3.294 18.316", "Au 4.941 4.941 19.845"]}, "with 3 layers": {"neighbours_beneath_from_the_first_layer_up": ["4 Ta at 2.79 Å and 1 Ta at 3.13 Å, and straight above Ta at a depth of 3.13 Å", "4 Au at 2.84 Å and 1 Ta at 3.16 Å, and straight above Ta at a depth of 3.16 Å", "4 Au at 2.80 Å and 1 Au at 3.17 Å, and straight above Au at a depth of 3.17 Å"], "bader_charges_from_the_first_layer_up_e": [-0.68, -0.09, -0.07], "Hirshfeld_moments_from_the_first_layer_up_muB": [0.0, 0.0, 0.0], "top_layer's_d_band_centre_within_-10_to_8_eV_of_the_Fermi_level_eV": -3.26, "work_function_eV": 5.19, "atoms_ang": ["Ta 0.000 0.000 2.000", "Ta 1.647 1.647 3.647", "Ta 0.000 0.000 5.257", "Ta 1.647 1.647 6.947", "Ta 0.000 0.000 8.591", "Ta 1.647 1.647 10.227", "Ta 0.000 0.000 11.876", "Ta 1.647 1.647 13.559", "Ta 0.000 0.000 15.174", "Ta 1.647 1.647 16.768", "Au 3.294 3.294 18.301", "Au 4.941 4.941 19.924", "Au 6.588 6.588 21.472"]}, "with the buried layer": {"top_atoms_ang": ["Ta 1.647 1.647 13.513", "Ta 0.000 0.000 15.068", "Au 1.647 1.647 16.725", "Ta 3.294 3.294 18.242"]}}, "run_times": ["r²SCAN+rVV10 relaxation of a bulk metal in the DFT code, 2 runs (1 atoms): 8 to 12 s each on 8 vCPUs (AMD EPYC).", "r²SCAN+rVV10 relaxation of a clean slab (10 atoms): 170 s on 16 vCPUs (AMD EPYC).", "r²SCAN+rVV10 relaxation of whole layers, with the search for lower states, in the DFT code, 4 runs (11 to 13 atoms): 164 to 570 s each on 8 vCPUs (AMD EPYC).", "r²SCAN+rVV10 relaxation of whole layers from a shifted start, with no symmetry, in the DFT code, 8 runs (11 to 13 atoms): 76 to 170 s each on 8 vCPUs (AMD EPYC).", "PBEsol relaxation of a bulk metal in the DFT code, 2 runs (1 atoms): 7 to 8 s each on 8 vCPUs (AMD EPYC).", "PBEsol relaxation of a clean slab (10 atoms): 13 s on 16 vCPUs (AMD EPYC).", "PBEsol relaxation of whole layers, with the search for lower states, in the DFT code, 4 runs (11 to 13 atoms): 99 to 406 s each on 8 vCPUs (AMD EPYC).", "PBEsol relaxation of whole layers from a shifted start, with no symmetry, in the DFT code, 4 runs (11 to 13 atoms): 48 to 101 s each on 8 vCPUs (AMD EPYC).", "rev-vdW-DF2 relaxation of a bulk metal in the DFT code, 2 runs (1 atoms): 7 to 11 s each on 8 vCPUs (AMD EPYC).", "rev-vdW-DF2 relaxation of a clean slab (10 atoms): 19 s on 16 vCPUs (AMD EPYC).", "rev-vdW-DF2 relaxation of whole layers, with the search for lower states, in the DFT code, 4 runs (11 to 13 atoms): 130 to 506 s each on 8 vCPUs (AMD EPYC).", "rev-vdW-DF2 relaxation of whole layers from a shifted start, with no symmetry, in the DFT code, 4 runs (11 to 13 atoms): 62 to 97 s each on 8 vCPUs (AMD EPYC).", "RPBE relaxation of a bulk metal in the DFT code, 2 runs (1 atoms): 7 to 9 s each on 8 vCPUs (AMD EPYC).", "RPBE relaxation of a clean slab (10 atoms): 15 s on 16 vCPUs (AMD EPYC).", "RPBE relaxation of whole layers, with the search for lower states, in the DFT code, 4 runs (11 to 13 atoms): 83 to 183 s each on 8 vCPUs (AMD EPYC).", "RPBE relaxation of whole layers from a shifted start, with no symmetry, in the DFT code, 4 runs (11 to 13 atoms): 68 to 178 s each on 8 vCPUs (AMD EPYC).", "r²SCAN+rVV10 single point of a clean slab, with the search for lower states, in the DFT code (10 atoms): 134 s on 16 vCPUs (AMD EPYC).", "r²SCAN+rVV10 states of a free atom in the DFT code (1 atoms): 21 s on 8 vCPUs (AMD EPYC).", "PBEsol single point of a clean slab, with the search for lower states, in the DFT code (10 atoms): 64 s on 16 vCPUs (AMD EPYC).", "PBEsol states of a free atom in the DFT code (1 atoms): 10 s on 8 vCPUs (AMD EPYC).", "rev-vdW-DF2 single point of a clean slab, with the search for lower states, in the DFT code (10 atoms): 68 s on 16 vCPUs (AMD EPYC).", "rev-vdW-DF2 states of a free atom in the DFT code (1 atoms): 17 s on 8 vCPUs (AMD EPYC).", "RPBE single point of a clean slab, with the search for lower states, in the DFT code (10 atoms): 77 s on 16 vCPUs (AMD EPYC).", "RPBE states of a free atom in the DFT code (1 atoms): 9 s on 8 vCPUs (AMD EPYC)."]}